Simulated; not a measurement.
{"formula": "BaMgSnS4", "space_group": "Fdd2", "property": "Bader charges", "method": {"name": "r²SCAN+rVV10, with Bader's analysis of the density", "program": "our DFT code", "known_error": "In our tests on over 100 crystals, our DFT code's and VASP's mean charges of an element differed by 0.01 e in the median, and by about 0.3 e at most, in perchlorates, where our DFT code's match a calculation with all the electrons."}, "notes": ["Sites are numbered by element in the order of the structure's list, and are given only where an element's atoms differ by 0.05 e or more.", "A Bader charge is not an oxidation state: in a salt it's usually smaller, and in an alloy it also counts how the atoms share the space.", "Our own script averages the atoms' charges, and gives any maximum of the density on a bond between two like atoms of a non-metal or metalloid to those atoms.", "The values leave out spin–orbit coupling.", "The remaining notes are on the crystal's structure and ground state.", "The gap in r²SCAN+rVV10 is typically 20 to 30% too narrow, by our tests."], "values": {"mean_charges_e": {"Ba": 1.54, "Mg": 1.68, "Sn": 1.59, "S": -1.2}, "charges_of_unlike_sites_e": {"S1": -1.19, "S2": -1.24, "S3": -1.17, "S4": -1.23, "S5": -1.19, "S6": -1.2, "S7": -1.2, "S8": -1.19}, "mean_basin_volumes_Å3": {"Ba": 26.9, "Mg": 6.5, "Sn": 18.0, "S": 34.2}}, "structure": {"cell": {"a": 21.543, "b": 21.854, "c": 12.987}, "sites": [["Ba", "8a", 0, 0, 0], ["Ba", "8a", 0, 0, 0.4971], ["Ba", "16b", 0.0012, 0.2477, 0.9984], ["Mg", "16b", 0.0739, 0.3747, 0.2841], ["Mg", "16b", 0.1113, 0.376, 0.7514], ["Sn", "16b", 0.0698, 0.125, 0.2091], ["Sn", "16b", 0.1132, 0.1247, 0.7482], ["S", "16b", 0.0296, 0.1237, 0.8676], ["S", "16b", 0.0301, 0.3757, 0.6248], ["S", "16b", 0.0457, 0.1264, 0.3876], ["S", "16b", 0.0448, 0.3744, 0.1049], ["S", "16b", 0.1234, 0.0406, 0.1301], ["S", "16b", 0.1232, 0.0417, 0.6271], ["S", "16b", 0.1236, 0.2088, 0.1283], ["S", "16b", 0.1223, 0.209, 0.6297]], "relaxed_in": "r²SCAN+rVV10", "starting_structure": "a guess, made by putting other elements into another crystal's structure, and relaxing or resizing it with learned potentials"}, "ground_state": {"method": "r²SCAN+rVV10", "program": "our DFT code", "energy_above_hull_meV_per_atom": 15, "magnetic_order": "none"}, "run_times": {"this_property": ["Our DFT code, r²SCAN+rVV10 single point with Bader charges (56 atoms, 3×3×3 k-mesh): 66 s on 16 vCPUs (AMD EPYC)."]}}